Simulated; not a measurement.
{"material": "amorphous As₁₆Si₇Se₇₇", "family": "chalcogenide glasses", "design": {"Ge": 0, "As": 16, "Sb": 0, "Si": 7, "Ga": 0, "chalcogens": {"Se": 100}}, "nominal_atomic_percent": {"As": 16, "Si": 7, "Se": 77.0}, "method": "One small cell of this glass, which a learned potential quenched from the melt. r²SCAN-D3 in the DFT code relaxed the atoms without spin, in a cell whose volume the potential had set, and HSE06 was run on the result. A gap lies between a cell's highest filled and lowest empty levels at Γ. The gap without tail states leaves about four orbitals per hundred atoms out of each band. The formation energy is from the elements' crystals, with no correction. The quench is many orders of magnitude faster than any real melt's, and the glass has no hydrogen or pores, so a deposited film may be denser or lighter. This composition may crystallise or unmix when it is really melted. In tests r²SCAN-D3 lowered the potential's resting cells by 20 to 75 meV/atom, so the potential's structures are approximate.", "check_against_measurements": "None of these values has been checked against measurements.", "atoms_in_the_cell": {"As": 14, "Se": 63, "Si": 5}, "shows_crystalline_order": false, "formation_energy_ev_per_atom": -0.054, "r2scan_gap_ev": 1.481, "r2scan_gap_without_tail_states_ev": 1.776, "hse06_gap_ev": 2.054, "hse06_gap_without_tail_states_ev": 2.374, "relaxation": {"converged": true, "steps": 45, "energy_change_ev": -3.754, "largest_force_left_ev_per_angstrom": 0.064}, "structure_from_the_learned_potential": {"cubic_cell_side_angstrom": 13.69, "positions_angstrom": {"As": [[11.624, 2.501, 8.554], [0.455, 9.495, 12.581], [4.959, 12.624, 7.793], [1.687, 8.606, 4.622], [4.184, 11.469, 4.388], [12.589, 0.507, 2.017], [8.741, 7.179, 2.082], [7.168, 12.967, 4.016], [0.097, 0.071, 9.228], [6.371, 3.441, 10.461], [1.477, 4.302, 1.982], [10.468, 5.118, 10.982], [5.124, 0.421, 11.104], [12.274, 7.493, 2.127]], "Se": [[8.886, 3.447, 2.943], [7.062, 8.723, 1.236], [7.075, 1.206, 9.885], [3.844, 9.517, 1.642], [9.987, 8.688, 8.979], [3.535, 0.157, 9.306], [10.358, 8.758, 2.901], [5.074, 10.526, 9.067], [13.661, 0.488, 5.411], [1.682, 8.762, 2.173], [0.15, 8.62, 7.679], [7.59, 6.795, 4.197], [12.536, 10.697, 4.964], [7.787, 0.609, 0.48], [4.721, 6.6, 10.31], [4.609, 2.628, 6.324], [6.933, 12.14, 0.128], [7.786, 3.752, 12.44], [0.375, 12.275, 4.081], [11.436, 0.079, 8.666], [8.04, 4.06, 6.576], [2.397, 8.946, 8.429], [6.885, 7.097, 11.124], [9.624, 6.62, 7.934], [11.821, 5.712, 7.905], [6.925, 11.156, 10.383], [3.364, 11.379, 0.258], [2.64, 10.427, 11.946], [0.905, 6.298, 4.745], [3.301, 6.33, 13.229], [7.755, 0.517, 6.025], [12.342, 1.847, 4.024], [8.829, 10.06, 7.463], [1.711, 5.663, 6.858], [10.235, 12.561, 12.101], [11.312, 1.931, 0.462], [1.317, 3.228, 13.521], [10.85, 2.754, 10.831], [3.614, 5.385, 1.674], [11.53, 5.231, 2.601], [6.926, 5.828, 13.111], [3.993, 8.052, 5.062], [5.256, 6.458, 8.01], [3.053, 12.162, 6.431], [11.614, 7.434, 13.467], [0.343, 2.436, 8.832], [11.245, 5.128, 13.298], [4.893, 13.656, 3.595], [4.425, 2.671, 11.649], [13.07, 10.791, 7.271], [3.849, 3.907, 4.493], [0.068, 0.312, 11.665], [6.634, 2.827, 3.237], [13.25, 11.203, 0.369], [12.59, 5.912, 10.136], [2.498, 2.478, 3.221], [6.434, 10.951, 5.132], [8.467, 11.972, 8.802], [1.438, 5.239, 12.3], [11.082, 5.465, 4.945], [12.922, 10.427, 10.672], [8.221, 10.749, 1.543], [10.666, 12.716, 2.269]], "Si": [[3.332, 7.291, 7.111], [10.014, 0.071, 0.355], [12.505, 12.149, 12.115], [8.867, 4.969, 4.661], [6.754, 2.489, 5.51]]}}, "structure_relaxed_by_dft": {"cubic_cell_side_angstrom": 13.69, "positions_angstrom": {"As": [[12.314, 2.251, 8.876], [0.839, 9.42, 12.406], [5.124, 12.686, 8.116], [1.851, 8.682, 4.798], [3.923, 11.397, 4.9], [12.999, 0.681, 2.339], [8.754, 7.592, 1.332], [6.428, 13.577, 4.107], [0.659, 13.459, 9.874], [6.093, 2.68, 11.32], [1.932, 4.597, 1.14], [10.78, 4.78, 11.093], [5.34, 13.288, 11.532], [12.058, 7.504, 2.083]], "Se": [[8.182, 3.734, 2.703], [7.703, 9.246, 13.667], [7.392, 0.714, 10.827], [4.052, 9.647, 1.894], [10.809, 8.923, 7.809], [3.891, 0.334, 9.737], [10.274, 8.991, 2.576], [5.385, 10.485, 9.11], [0.748, 0.612, 5.413], [2.14, 8.35, 2.406], [0.22, 8.575, 7.928], [6.959, 7.364, 2.997], [12.856, 10.915, 5.182], [8.347, 0.664, 1.175], [4.523, 6.344, 10.331], [3.696, 2.701, 5.797], [6.679, 12.699, 0.724], [7.924, 3.693, 12.492], [0.864, 12.298, 4.225], [12.071, 13.534, 8.981], [6.682, 5.128, 5.868], [2.38, 8.303, 8.914], [6.897, 6.712, 10.36], [9.527, 6.924, 8.145], [11.155, 5.329, 7.728], [7.563, 10.808, 9.991], [3.292, 11.505, 0.653], [2.968, 10.668, 12.188], [0.333, 6.759, 4.721], [3.367, 7.184, 13.165], [6.822, 1.379, 6.053], [12.502, 1.628, 4.497], [9.271, 10.268, 6.684], [1.069, 5.57, 6.645], [10.439, 12.407, 12.46], [11.467, 1.928, 0.92], [1.976, 3.768, 12.546], [11.074, 2.396, 10.933], [4.184, 5.488, 0.789], [11.091, 5.32, 2.729], [7.212, 5.948, 12.528], [3.916, 7.583, 5.463], [4.106, 5.049, 8.369], [3.07, 12.1, 7.075], [11.75, 7.36, 13.363], [0.985, 2.114, 9.368], [12.052, 5.028, 13.127], [4.048, 13.475, 3.675], [4.828, 1.437, 13.018], [13.405, 10.838, 7.443], [2.233, 3.843, 4.376], [0.29, 0.103, 12.28], [5.877, 3.096, 2.786], [13.435, 10.615, 0.525], [12.58, 5.447, 9.617], [2.434, 2.57, 2.297], [6.326, 11.439, 5.254], [8.758, 11.881, 8.31], [1.657, 5.899, 11.778], [10.085, 6.006, 4.753], [13.042, 10.483, 10.768], [7.167, 10.708, 1.794], [11.482, 12.456, 2.34]], "Si": [[2.959, 6.722, 7.332], [10.409, 13.6, 0.688], [12.689, 11.929, 12.49], [7.944, 5.585, 4.018], [5.816, 3.158, 5.078]]}}, "run_times": ["a learned potential's quench at 0.5 K/ps in LAMMPS, 4 melts to a run, 4 runs (400 atoms): 6,930 to 7,084 s each on 4 vCPUs (AMD EPYC).", "a learned potential's quench of 6 small cells in LAMMPS (79 atoms): 259 s on 4 vCPUs (AMD EPYC).", "r²SCAN-D3 relaxation, 6 runs (78 to 82 atoms): 309 to 1,074 s each on 16 vCPUs (AMD EPYC, Intel Xeon).", "r²SCAN-D3 single point, 6 runs (78 to 82 atoms): 10 to 20 s each on 16 vCPUs (AMD EPYC, Intel Xeon).", "HSE06 single point, 6 runs (78 to 82 atoms): 30 to 69 s each on 16 vCPUs (AMD EPYC, Intel Xeon)."]}